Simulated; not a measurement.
{"material": "P6₃/mmc Zr(10-11) on P4₂/mnm TiO₂(110)", "family": "metals on semiconductors and insulators", "design": {"substrate": "TiO2", "film": "Zr", "fit": 1}, "method": "One abrupt interface between two stoichiometric slabs in vacuum, at 0 K, with the film strained to the substrate. Indices are on the axes of each space group's standard setting. Each crystal was relaxed beforehand in r²SCAN+rVV10 in VASP. The learned potential PET-MAD ranked its faces and endings, and with D3 chose the arrangement, and but for magnetic metals and some other magnets set the film's thinning and inner displacements and each slab's far face, which DFT holds as they are. r²SCAN+rVV10 in our DFT code (PAW, 480 eV, dipole correction) relaxed up to 6 Å on each side of the interface, and the same atoms of each slab alone, for up to three pairs of endings. The values are those of the pair with the highest work of separation less the cost of its two cuts, which is the potential's less what the bare slabs gain in DFT. Band edges are those of the unstrained bulk crystals in HSE06, plus any spin–orbit shift from r²SCAN in VASP, lined up by the atoms' potentials in each slab's middle, and followed to the interface along any field there.", "check_against_measurements": {"summary": "The barriers were compared with published measurements on 249 pairs, whatever face was measured and with a pair's two barriers related by its measured gap, and were 0.45 eV off for electrons and 0.53 for holes (root mean square), with the largest misses on wide gaps. Their differences between two substrates under one metal beat predicting none, though for electrons only narrowly without the gaps of over 5 eV, but those between two metals on one substrate didn't: they were 0.44 eV off against 0.38, though 70% of those measured at 0.2 eV or more had the right sign. The works were compared with those of 62 pairs, mostly from liquid drops on ceramics or glass and then raised by 28% (the median by which the solid metals' calculated surface energies exceed their liquids' measured surface tensions), and were 0.76 J/m² too high on average, most of all on nitrides, SiC and diamond, and their differences were worse than predicting none (1.04 against 0.54 J/m²). The dipole is unchecked. Where two metals' barriers were calculated to differ by 0.65 eV or more, the measured difference was typically a third of that, so a ranking of metals is the calculation's, and may not hold in real contacts. The 25 electron barriers that were calculated at 0.6 eV or less, with 1.5 eV or more for holes, were 0.5 eV too low on average. About a fifth of the library was added after this comparison: most of its magnets, ordered alloys and semimetals, every crystal of over 24 atoms, and those with Pr, Nd or a noble gas. Eleven electron barriers with those metals, seven of them Cr's, were then 0.77 eV off, or 0.43 without Cr on BN, which was 2.2 eV too low. Three more were stopped unfinished.", "properties": {"electron barrier": {"bar": "missed, with an error in a change of substrate of 0.63 eV, against a bar of 0.40 and 1.31 for predicting no change", "least_change_taken_as_resolved": "0.65 eV"}, "hole barrier": {"bar": "missed, with an error in a change of substrate of 0.80 eV, against a bar of 0.40 and 1.71 for predicting no change", "least_change_taken_as_resolved": "0.8 eV"}}, "failed": {"a barrier's change between two metals on one substrate": "an error of 0.44 eV, against a bar of 0.40 and 0.38 for predicting no change", "work of separation": "an error in a change of 1.04 J/m², against a bar of 0.45 and 0.54 for predicting no change"}}, "known_limit": "Against measurements of liquid metals on crystals with a gap, this method's works of separation did worse than predicting no change. They are those of ideal, clean faces, and can be many times the measured ones, above all on diamond, SiC and nitrides.", "warnings": ["Nothing tests how far the two crystals would react in time, or whether this interface could be grown. Other faces, endings or oxygen contents can give very different values."], "caution": "Some of these results are doubtful; see the notes after them.", "substrate": {"formula": "TiO2", "space_group": "P4_2/mnm", "lattice_lengths_A": [4.587, 4.587, 2.957], "face": "(110)", "cells_in_the_ending": 1, "outer_planes_before_relaxing": "O, Ti₂O₂ at 1.3 Å, O at 2.5 Å", "on_the_relaxed_bare_face": "each element's outermost atom lies at a depth of 0.0 Å for O and 1.1 Å for Ti", "hse06_gap_eV": 3.37, "r2scan_rvv10_gap_without_spin_orbit_coupling_eV": 2.21, "spin_orbit_coupling_included": false, "bare_ionisation_energy_eV": 8.06, "bare_electron_affinity_eV": 4.69}, "film": {"formula": "Zr", "space_group": "P6_3/mmc", "lattice_lengths_A": [3.236, 3.236, 5.14], "face": "(10-11)", "cells_in_the_ending": 1, "outer_planes_before_relaxing": "Zr, Zr at 0.4 Å, Zr at 2.5 Å, Zr at 2.9 Å", "note": "The lattice lengths are the unstrained crystal's, and the bare levels the strained film's.", "bare_work_function_eV": 3.84}, "fit": "4 cells of Zr(10-11) on 4 of TiO₂(110), with [1-210] along [1-10], in 76.7 Å² and 184 atoms; the film is strained by +1.0% and +0.2% in the plane and −0.6% along its normal", "values": {"electron_barrier_eV": 0.37, "hole_barrier_eV": 3.0, "work_of_separation_J_per_m2": 3.57, "shortest_distance_across_A": 2.14, "interface_dipole_eV": -1.22}, "standard_errors": {"electron_barrier_eV": 0.2, "hole_barrier_eV": 0.2, "interface_dipole_eV": 0.2}, "definitions": {"electron_barrier_eV": "The substrate's conduction edge less the Fermi level.", "hole_barrier_eV": "The Fermi level less the substrate's valence edge.", "work_of_separation_J_per_m2": "The energy to part the interface into two relaxed slabs, with the film still strained.", "shortest_distance_across_A": "The shortest distance between an atom of the substrate and one of the film.", "interface_dipole_eV": "How far joining raises the film's levels against the substrate's, from where a common vacuum level puts them.", "standard_errors": "Rough allowances for tied endings, a field in a slab, charge in r²SCAN's bands or a semimetal's gap on the k-mesh. They aren't statistical, and leave out the method's own error."}, "search": ["the learned potential PET-MAD, with D3's dispersion, relaxed 32 placings, and has a work of separation of 3.76 J/m² for this one", "TiO₂ ends, before relaxing and in one cell of its face, in O, Ti₂O₂ at 1.3 Å, O at 2.5 Å", "Zr ends, before relaxing and in one cell of its face, in Zr, Zr at 0.4 Å, Zr at 2.5 Å, Zr at 2.9 Å"], "other_endings": [], "bonding": "shortest distance across 2.14 Å (Zr–O, the film's atom first); contacts within 1.17 times their covalent radii and 0.7 Å of both atoms' shortest: Zr–O 28.7 per nm² at 2.14–2.46 Å, Zr–Ti 3.9 per nm² at 2.77–3.07 Å", "structure": {"cell_A": [[0.0, 6.488, 0.0], [-11.83, 0.0, 0.0], [0.0, 0.0, 43.2]], "symbols": "O Ti Ti O O O O Ti Ti O O O O Ti Ti O O O O Ti Ti O O O O Ti Ti O O O O Ti Ti O O O O Ti Ti O O O O Ti Ti O O O O Ti Ti O O O O Ti Ti O O O O Ti Ti O O O O Ti Ti O O O O Ti Ti O O O O Ti Ti O O O O Ti Ti O O O O Ti Ti O O O O Ti Ti O O O O Ti Ti O O O O Ti Ti O O O O Ti Ti O O O O Ti Ti O O O O Ti Ti O O O O Ti Ti O O O O Ti Ti O O O Zr Zr Zr Zr Zr Zr Zr Zr Zr Zr Zr Zr Zr Zr Zr Zr Zr Zr Zr Zr Zr Zr Zr Zr Zr Zr Zr Zr Zr Zr Zr Zr Zr Zr Zr Zr Zr Zr Zr Zr", "substrate_atoms": 144, "positions_from_the_learned_potential_A": [[-8.86, 6.48, 6.63], [-8.87, 3.24, 8.09], [-7.38, 0.0, 7.7], [-7.39, 2.03, 7.76], [-7.39, 4.46, 7.77], [-8.87, 0.0, 9.17], [-8.87, 3.24, 9.89], [-8.86, 6.49, 11.02], [-7.39, 3.24, 11.24], [-7.39, 5.19, 11.13], [-7.39, 1.3, 11.13], [-8.87, 3.24, 12.42], [-8.87, 0.0, 13.12], [-8.87, 3.24, 14.39], [-7.39, 0.0, 14.39], [-7.39, 1.97, 14.39], [-7.39, 4.51, 14.39], [-8.87, 0.0, 15.66], [-8.87, 3.24, 16.37], [-8.87, 0.0, 17.64], [-7.39, 3.24, 17.64], [-7.39, 5.22, 17.64], [-7.39, 1.27, 17.64], [-8.87, 3.24, 18.91], [-8.87, 0.0, 19.61], [-8.86, 3.25, 20.8], [-7.39, 6.48, 20.86], [-7.39, 1.97, 20.9], [-7.39, 4.52, 20.91], [-8.87, 6.49, 22.21], [-8.83, 3.24, 22.88], [-8.87, 6.49, 24.1], [-7.39, 3.25, 24.11], [-7.39, 5.2, 24.43], [-7.4, 1.29, 24.44], [-8.89, 3.25, 25.67], [-5.9, 6.48, 6.63], [-5.91, 3.24, 8.09], [-4.42, 0.0, 7.7], [-4.43, 2.03, 7.76], [-4.43, 4.46, 7.77], [-5.91, 0.0, 9.17], [-5.91, 3.24, 9.89], [-5.9, 6.49, 11.02], [-4.44, 3.24, 11.24], [-4.44, 5.19, 11.13], [-4.44, 1.3, 11.13], [-5.91, 3.24, 12.42], [-5.91, 0.0, 13.12], [-5.91, 3.24, 14.39], [-4.44, 0.0, 14.39], [-4.44, 1.97, 14.39], [-4.44, 4.51, 14.39], [-5.91, 0.0, 15.66], [-5.91, 3.24, 16.37], [-5.91, 0.0, 17.64], [-4.44, 3.24, 17.64], [-4.44, 5.22, 17.64], [-4.44, 1.27, 17.64], [-5.91, 3.24, 18.91], [-5.91, 0.0, 19.61], [-5.92, 3.23, 20.8], [-4.44, 6.48, 20.84], [-4.44, 1.97, 20.93], [-4.44, 4.51, 20.93], [-5.92, 6.48, 22.21], [-5.95, 3.24, 22.88], [-5.92, 0.0, 24.1], [-4.39, 3.24, 23.9], [-4.45, 5.17, 24.34], [-4.45, 1.32, 24.34], [-5.92, 3.25, 25.67], [-2.95, 6.48, 6.63], [-2.95, 3.24, 8.09], [-1.46, 0.0, 7.7], [-1.47, 2.03, 7.76], [-1.47, 4.46, 7.77], [-2.96, 0.0, 9.17], [-2.96, 3.24, 9.89], [-2.95, 6.49, 11.02], [-1.48, 3.24, 11.24], [-1.48, 5.19, 11.13], [-1.48, 1.3, 11.13], [-2.96, 3.24, 12.42], [-2.96, 0.0, 13.12], [-2.96, 3.24, 14.39], [-1.48, 0.0, 14.39], [-1.48, 1.97, 14.39], [-1.48, 4.51, 14.39], [-2.96, 0.0, 15.66], [-2.96, 3.24, 16.37], [-2.96, 0.0, 17.64], [-1.48, 3.24, 17.64], [-1.48, 5.22, 17.64], [-1.48, 1.27, 17.64], [-2.96, 3.24, 18.91], [-2.96, 0.0, 19.61], [-2.95, 3.24, 20.8], [-1.48, 0.01, 20.84], [-1.48, 1.97, 20.89], [-1.48, 4.52, 20.88], [-2.94, 6.49, 22.19], [-2.89, 3.25, 22.85], [-2.96, 6.49, 24.07], [-1.48, 3.24, 24.18], [-1.48, 5.24, 24.61], [-1.48, 1.25, 24.6], [-3.12, 3.24, 25.55], [-11.82, 6.48, 6.63], [-11.83, 3.24, 8.09], [-10.33, 0.0, 7.7], [-10.35, 2.03, 7.76], [-10.34, 4.46, 7.77], [-11.83, 0.0, 9.17], [-11.83, 3.24, 9.89], [-11.82, 6.49, 11.02], [-10.35, 3.24, 11.24], [-10.35, 5.19, 11.13], [-10.35, 1.3, 11.13], [0.0, 3.24, 12.42], [0.0, 0.0, 13.12], [0.0, 3.24, 14.39], [-10.35, 0.0, 14.39], [-10.35, 1.97, 14.39], [-10.35, 4.51, 14.39], [0.0, 0.0, 15.66], [0.0, 3.24, 16.37], [0.0, 0.0, 17.64], [-10.35, 3.24, 17.64], [-10.35, 5.22, 17.64], [-10.35, 1.27, 17.64], [0.0, 3.24, 18.91], [0.0, 0.0, 19.61], [-0.01, 3.26, 20.8], [-10.35, 0.02, 20.84], [-10.35, 1.97, 20.93], [-10.35, 4.52, 20.93], [-0.02, 6.49, 22.19], [-0.06, 3.24, 22.86], [-11.83, 6.49, 24.07], [-10.39, 3.24, 23.9], [-10.34, 5.17, 24.33], [-10.34, 1.32, 24.33], [-11.68, 3.25, 25.55], [-7.72, 3.25, 36.57], [-10.99, 3.25, 36.18], [-8.99, 1.64, 34.31], [-0.36, 1.63, 33.82], [-10.34, 3.26, 31.8], [-7.61, 1.64, 31.4], [-11.75, 1.62, 29.31], [-8.97, 3.25, 29.05], [-7.39, 1.62, 26.66], [-10.46, 1.61, 26.52], [-1.81, 4.88, 36.57], [-5.08, 4.87, 36.18], [-3.07, 3.26, 34.31], [-6.27, 3.25, 33.82], [-4.43, 4.88, 31.8], [-1.7, 3.26, 31.4], [-5.84, 3.26, 29.25], [-3.06, 4.92, 29.12], [-1.48, 3.25, 26.94], [-4.35, 4.88, 26.53], [-7.72, 0.01, 36.57], [-10.99, 0.01, 36.18], [-8.99, 4.88, 34.31], [-0.36, 4.88, 33.82], [-10.34, 0.02, 31.8], [-7.61, 4.88, 31.4], [-11.76, 4.91, 29.31], [-8.98, 0.01, 28.9], [-7.39, 4.88, 26.66], [-10.46, 4.87, 26.51], [-1.81, 1.63, 36.57], [-5.08, 1.63, 36.18], [-3.07, 0.01, 34.31], [-6.27, 0.01, 33.82], [-4.43, 1.64, 31.8], [-1.7, 0.02, 31.4], [-5.87, 0.01, 29.06], [-3.06, 1.59, 29.12], [-1.46, 0.01, 26.73], [-4.35, 1.6, 26.53]], "relaxed_positions_A": [[-8.86, 6.48, 6.63], [-8.87, 3.24, 8.09], [-7.38, 0.0, 7.7], [-7.39, 2.03, 7.76], [-7.39, 4.46, 7.77], [-8.87, 0.0, 9.17], [-8.87, 3.24, 9.89], [-8.86, 6.49, 11.02], [-7.39, 3.24, 11.24], [-7.39, 5.19, 11.13], [-7.39, 1.3, 11.13], [-8.87, 3.24, 12.42], [-8.87, 0.0, 13.12], [-8.87, 3.24, 14.39], [-7.39, 0.0, 14.39], [-7.39, 1.97, 14.39], [-7.39, 4.51, 14.39], [-8.87, 0.0, 15.66], [-8.87, 3.24, 16.37], [-8.87, 0.0, 17.64], [-7.39, 3.24, 17.64], [-7.39, 5.22, 17.64], [-7.39, 1.27, 17.64], [-8.87, 3.24, 18.91], [-8.87, 0.0, 19.61], [-8.87, 3.24, 20.83], [-7.39, 6.49, 20.83], [-7.39, 1.97, 20.91], [-7.39, 4.52, 20.91], [-8.86, 6.49, 22.23], [-8.85, 3.24, 22.93], [-8.85, 6.49, 24.06], [-7.4, 3.24, 24.13], [-7.4, 5.18, 24.55], [-7.4, 1.31, 24.55], [-8.85, 3.25, 25.78], [-5.9, 6.48, 6.63], [-5.91, 3.24, 8.09], [-4.42, 0.0, 7.7], [-4.43, 2.03, 7.76], [-4.43, 4.46, 7.77], [-5.91, 0.0, 9.17], [-5.91, 3.24, 9.89], [-5.9, 6.49, 11.02], [-4.44, 3.24, 11.24], [-4.44, 5.19, 11.13], [-4.44, 1.3, 11.13], [-5.91, 3.24, 12.42], [-5.91, 0.0, 13.12], [-5.91, 3.24, 14.39], [-4.44, 0.0, 14.39], [-4.44, 1.97, 14.39], [-4.44, 4.51, 14.39], [-5.91, 0.0, 15.66], [-5.91, 3.24, 16.37], [-5.91, 0.0, 17.64], [-4.44, 3.24, 17.64], [-4.44, 5.22, 17.64], [-4.44, 1.27, 17.64], [-5.91, 3.24, 18.91], [-5.91, 0.0, 19.61], [-5.92, 3.24, 20.83], [-4.42, 6.49, 20.87], [-4.45, 1.97, 20.94], [-4.45, 4.52, 20.94], [-5.93, 6.49, 22.23], [-5.95, 3.24, 22.94], [-5.94, 0.0, 24.07], [-4.34, 3.25, 23.95], [-4.49, 5.16, 24.4], [-4.49, 1.33, 24.4], [-5.93, 3.24, 25.76], [-2.95, 6.48, 6.63], [-2.95, 3.24, 8.09], [-1.46, 0.0, 7.7], [-1.47, 2.03, 7.76], [-1.47, 4.46, 7.77], [-2.96, 0.0, 9.17], [-2.96, 3.24, 9.89], [-2.95, 6.49, 11.02], [-1.48, 3.24, 11.24], [-1.48, 5.19, 11.13], [-1.48, 1.3, 11.13], [-2.96, 3.24, 12.42], [-2.96, 0.0, 13.12], [-2.96, 3.24, 14.39], [-1.48, 0.0, 14.39], [-1.48, 1.97, 14.39], [-1.48, 4.51, 14.39], [-2.96, 0.0, 15.66], [-2.96, 3.24, 16.37], [-2.96, 0.0, 17.64], [-1.48, 3.24, 17.64], [-1.48, 5.22, 17.64], [-1.48, 1.27, 17.64], [-2.96, 3.24, 18.91], [-2.96, 0.0, 19.61], [-2.95, 3.24, 20.82], [-1.48, 0.0, 20.85], [-1.48, 1.96, 20.88], [-1.48, 4.53, 20.88], [-2.95, 6.49, 22.23], [-2.88, 3.25, 22.83], [-2.96, 6.49, 24.11], [-1.47, 3.25, 24.2], [-1.48, 5.23, 24.69], [-1.48, 1.26, 24.69], [-3.12, 3.25, 25.56], [-11.82, 6.48, 6.63], [-11.83, 3.24, 8.09], [-10.33, 0.0, 7.7], [-10.35, 2.03, 7.76], [-10.34, 4.46, 7.77], [-11.83, 0.0, 9.17], [-11.83, 3.24, 9.89], [-11.82, 6.49, 11.02], [-10.35, 3.24, 11.24], [-10.35, 5.19, 11.13], [-10.35, 1.3, 11.13], [0.0, 3.24, 12.42], [0.0, 0.0, 13.12], [0.0, 3.24, 14.39], [-10.35, 0.0, 14.39], [-10.35, 1.97, 14.39], [-10.35, 4.51, 14.39], [0.0, 0.0, 15.66], [0.0, 3.24, 16.37], [0.0, 0.0, 17.64], [-10.35, 3.24, 17.64], [-10.35, 5.22, 17.64], [-10.35, 1.27, 17.64], [0.0, 3.24, 18.91], [0.0, 0.0, 19.61], [-0.01, 3.25, 20.83], [-10.37, 0.0, 20.85], [-10.34, 1.96, 20.93], [-10.34, 4.52, 20.93], [-0.0, 6.49, 22.23], [-0.05, 3.25, 22.84], [-11.83, 6.49, 24.11], [-10.44, 3.24, 23.99], [-10.3, 5.17, 24.43], [-10.3, 1.32, 24.43], [-11.69, 3.25, 25.6], [-7.77, 3.24, 36.64], [-11.04, 3.24, 36.25], [-9.04, 1.62, 34.38], [-0.41, 1.62, 33.89], [-10.39, 3.24, 31.87], [-7.66, 1.62, 31.47], [-11.75, 1.61, 29.41], [-8.95, 3.24, 29.11], [-7.37, 1.64, 26.74], [-10.47, 1.62, 26.59], [-1.85, 4.86, 36.64], [-5.12, 4.86, 36.25], [-3.12, 3.24, 34.38], [-6.32, 3.24, 33.89], [-4.48, 4.87, 31.87], [-1.75, 3.24, 31.47], [-5.86, 3.24, 29.36], [-3.08, 4.89, 29.2], [-1.5, 3.24, 26.97], [-4.34, 4.88, 26.56], [-7.77, -0.01, 36.64], [-11.04, -0.01, 36.25], [-9.04, 4.86, 34.38], [-0.41, 4.86, 33.89], [-10.39, -0.0, 31.87], [-7.66, 4.87, 31.47], [-11.75, 4.88, 29.41], [-8.99, -0.0, 28.99], [-7.37, 4.83, 26.73], [-10.47, 4.86, 26.59], [-1.85, 1.62, 36.64], [-5.12, 1.61, 36.25], [-3.12, -0.0, 34.38], [-6.32, -0.0, 33.89], [-4.48, 1.62, 31.87], [-1.75, -0.0, 31.47], [-5.89, -0.0, 29.24], [-3.08, 1.6, 29.2], [-1.48, 0.0, 26.8], [-4.34, 1.62, 26.56]], "largest_force_eV_per_A": 0.066}, "notes_on_the_results": {"warnings": ["The Fermi level has reached r²SCAN's own conduction band, whose carriers hold it back, so the barriers are less sure. The edges are read just behind the relaxed atoms.", "The joined cell has rearranged, moving an atom of Zr in Zr by 1.6 Å, and another search could end elsewhere."]}, "run_times": ["structure search with the learned potential PET-MAD and D3 (184 atoms): 349 s on 16 vCPUs (AMD EPYC).", "r²SCAN+rVV10 potentials and edges of a bulk crystal in our DFT code (6 atoms): 4 s on 16 vCPUs (AMD EPYC).", "HSE06 band edges of a bulk crystal in our DFT code (6 atoms): 6 s on 16 vCPUs (AMD EPYC).", "r²SCAN+rVV10 relaxation of a slab in our DFT code, 3 runs (40 to 184 atoms): 109 to 1,370 s each on 16 vCPUs (AMD EPYC, Intel Xeon).", "r²SCAN+rVV10 single point of a slab in our DFT code (184 atoms): 347 s on 60 vCPUs (AMD EPYC).", "r²SCAN+rVV10 single point of a slab in our DFT code, 2 runs (40 to 144 atoms): 105 to 222 s each on 16 vCPUs (AMD EPYC, Intel Xeon)."]}